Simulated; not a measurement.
{"material": "C2/m TaAs₂(100) on R-3m Sr₂NI(0001)", "family": "metals on semiconductors and insulators", "design": {"substrate": "Sr2NI", "film": "TaAs2", "fit": 1}, "method": "One abrupt interface between two stoichiometric slabs in vacuum, at 0 K, with the film strained to the substrate. Indices are on the axes of each space group's standard setting. Each crystal was relaxed beforehand in r²SCAN+rVV10 in VASP. The learned potential PET-MAD ranked its faces and endings, and with D3 chose the arrangement, and but for magnetic metals and some other magnets set the film's thinning and inner displacements and each slab's far face, which DFT holds as they are. r²SCAN+rVV10 in our DFT code (PAW, 480 eV, dipole correction) relaxed up to 6 Å on each side of the interface, and the same atoms of each slab alone, for up to three pairs of endings. The values are those of the pair with the highest work of separation less the cost of its two cuts, which is the potential's less what the bare slabs gain in DFT. Band edges are those of the unstrained bulk crystals in HSE06, plus any spin–orbit shift from r²SCAN in VASP, lined up by the atoms' potentials in each slab's middle, and followed to the interface along any field there.", "check_against_measurements": {"summary": "The barriers were compared with published measurements on 249 pairs, whatever face was measured and with a pair's two barriers related by its measured gap, and were 0.45 eV off for electrons and 0.53 for holes (root mean square), with the largest misses on wide gaps. Their differences between two substrates under one metal beat predicting none, though for electrons only narrowly without the gaps of over 5 eV, but those between two metals on one substrate didn't: they were 0.44 eV off against 0.38, though 70% of those measured at 0.2 eV or more had the right sign. The works were compared with those of 62 pairs, mostly from liquid drops on ceramics or glass and then raised by 28% (the median by which the solid metals' calculated surface energies exceed their liquids' measured surface tensions), and were 0.76 J/m² too high on average, most of all on nitrides, SiC and diamond, and their differences were worse than predicting none (1.04 against 0.54 J/m²). The dipole is unchecked. Where two metals' barriers were calculated to differ by 0.65 eV or more, the measured difference was typically a third of that, so a ranking of metals is the calculation's, and may not hold in real contacts. The 25 electron barriers that were calculated at 0.6 eV or less, with 1.5 eV or more for holes, were 0.5 eV too low on average. About a fifth of the library was added after this comparison: most of its magnets, ordered alloys and semimetals, every crystal of over 24 atoms, and those with Pr, Nd or a noble gas. Eleven electron barriers with those metals, seven of them Cr's, were then 0.77 eV off, or 0.43 without Cr on BN, which was 2.2 eV too low. Three more were stopped unfinished.", "properties": {"electron barrier": {"bar": "missed, with an error in a change of substrate of 0.63 eV, against a bar of 0.40 and 1.31 for predicting no change", "least_change_taken_as_resolved": "0.65 eV"}, "hole barrier": {"bar": "missed, with an error in a change of substrate of 0.80 eV, against a bar of 0.40 and 1.71 for predicting no change", "least_change_taken_as_resolved": "0.8 eV"}}, "failed": {"a barrier's change between two metals on one substrate": "an error of 0.44 eV, against a bar of 0.40 and 0.38 for predicting no change", "work of separation": "an error in a change of 1.04 J/m², against a bar of 0.45 and 0.54 for predicting no change"}}, "known_limit": "Against measurements of liquid metals on crystals with a gap, this method's works of separation did worse than predicting no change. They are those of ideal, clean faces, and can be many times the measured ones, above all on diamond, SiC and nitrides. Our DFT code often warns that a k-mesh, which is shifted off Γ, lacks the crystal's symmetry. For 107 bulk crystals with that warning, the HSE06 gaps were within 0.1 eV of VASP's. Its effect on the slabs is untested.", "warnings": ["Nothing tests how far the two crystals would react in time, or whether this interface could be grown. Other faces, endings or oxygen contents can give very different values."], "caution": "Some of these results are doubtful; see the notes after them.", "substrate": {"formula": "Sr2NI", "space_group": "R-3m", "lattice_lengths_A": [4.003, 4.003, 23.135], "face": "(0001)", "cells_in_the_ending": 2, "outer_planes_before_relaxing": "I, Sr₂ at 2.5 Å", "on_the_relaxed_bare_face": "each element's outermost atom lies at a depth of 0.0 Å for I, 2.4 Å for Sr and 3.7 Å for N", "hse06_gap_eV": 2.8, "r2scan_rvv10_gap_without_spin_orbit_coupling_eV": 2.2, "spin_orbit_coupling_included": true, "bare_ionisation_energy_eV": 5.92, "bare_electron_affinity_eV": 3.12}, "film": {"formula": "TaAs2", "space_group": "C2/m", "lattice_lengths_A": [9.348, 3.406, 7.78], "face": "(100)", "cells_in_the_ending": 1, "outer_planes_before_relaxing": "As, TaAs at 0.4 Å, TaAs at 2.1 Å, As at 2.5 Å", "on_the_relaxed_bare_face": "each element's outermost atom lies at a depth of 0.0 Å for As and 0.7 Å for Ta", "note": "The lattice lengths are the unstrained crystal's, and the bare levels the strained film's.", "bare_work_function_eV": 4.98}, "fit": "2 cells of TaAs₂(100) on 4 of Sr₂NI(0001), with [010] along [1-100], in 55.5 Å² and 84 atoms; the film is strained by +2.9% and +1.8% in the plane and −1.2% along its normal", "values": {"electron_barrier_eV": 0.89, "hole_barrier_eV": 1.91, "work_of_separation_J_per_m2": 0.3, "shortest_distance_across_A": 3.05, "interface_dipole_eV": 0.97}, "standard_errors": {}, "definitions": {"electron_barrier_eV": "The substrate's conduction edge less the Fermi level.", "hole_barrier_eV": "The Fermi level less the substrate's valence edge.", "work_of_separation_J_per_m2": "The energy to part the interface into two relaxed slabs, with the film still strained.", "shortest_distance_across_A": "The shortest distance between an atom of the substrate and one of the film.", "interface_dipole_eV": "How far joining raises the film's levels against the substrate's, from where a common vacuum level puts them."}, "search": ["the learned potential PET-MAD, with D3's dispersion, relaxed 32 placings, and has a work of separation of 0.30 J/m² for this one", "Sr₂NI(0001) is made neutral by a partly filled outer plane, and ends, before relaxing and in 2 cells of its face, in I, Sr₂ at 2.5 Å", "TaAs₂ ends, before relaxing and in one cell of its face, in As, TaAs at 0.4 Å, TaAs at 2.1 Å, As at 2.5 Å"], "other_endings": [], "bonding": "shortest distance across 3.05 Å (Ta–I, the film's atom first); contacts within 1.17 times their covalent radii and 0.7 Å of both atoms' shortest: Ta–I 1.8 per nm² at 3.05 Å", "structure": {"cell_A": [[-6.004, -3.466, 0.0], [4.003, -6.933, 0.0], [0.0, 0.0, 50.4]], "symbols": "I Sr Sr N N Sr Sr I I Sr Sr N N Sr Sr I I Sr Sr N N Sr Sr I I Sr Sr N N Sr Sr I I Sr Sr N N Sr Sr I I Sr Sr N N Sr Sr I As As Ta Ta As As As As Ta Ta As As As As Ta Ta As As As As Ta Ta As As As As Ta Ta As As As As Ta Ta As As", "substrate_atoms": 48, "positions_from_the_learned_potential_A": [[-0.03, -2.33, 7.33], [-1.96, -3.44, 9.76], [-0.06, -0.03, 9.68], [1.98, -8.1, 11.07], [-3.99, -4.61, 11.02], [-4.02, -2.32, 12.34], [0.01, -2.3, 12.37], [-6.0, -3.47, 14.88], [-2.0, -3.47, 14.88], [-2.0, -1.16, 17.42], [-4.0, -4.62, 17.42], [0.0, -2.31, 18.73], [-4.0, -2.31, 18.73], [-2.0, -3.47, 20.05], [-6.0, -3.47, 20.05], [-4.0, -4.62, 22.59], [-2.0, -1.16, 22.59], [-0.01, -2.32, 25.08], [0.0, -9.24, 25.1], [-3.99, -6.94, 26.41], [-2.02, -3.48, 26.43], [0.03, -4.59, 27.76], [-4.03, -4.64, 27.68], [0.04, -2.28, 30.05], [1.97, -5.79, 7.33], [0.04, -6.91, 9.76], [1.94, -3.5, 9.68], [-0.02, -4.63, 11.07], [-1.98, -8.08, 11.02], [-2.01, -5.79, 12.34], [2.01, -5.77, 12.37], [-4.0, -6.93, 14.88], [-0.0, -6.93, 14.88], [-0.0, -4.62, 17.42], [-2.0, -8.09, 17.42], [2.0, -5.78, 18.73], [-2.0, -5.78, 18.73], [0.0, -6.93, 20.05], [-4.0, -6.93, 20.05], [-2.0, -8.09, 22.59], [-0.0, -4.62, 22.59], [1.99, -5.78, 25.09], [-1.99, -5.78, 25.1], [-1.99, -10.38, 26.41], [-0.03, -6.95, 26.46], [-1.95, -1.15, 27.73], [-2.03, -8.11, 27.71], [1.99, -5.81, 30.19], [2.37, -6.52, 43.07], [-4.41, -5.19, 42.8], [-3.05, -7.53, 42.52], [-3.56, -3.18, 41.22], [0.8, -3.79, 41.04], [-2.11, -9.16, 40.64], [-4.83, -4.46, 39.16], [1.27, -4.61, 38.73], [2.63, -6.97, 38.63], [-3.88, -6.12, 37.17], [-2.51, -8.48, 37.06], [-0.41, -1.71, 36.66], [0.86, -3.92, 35.12], [-2.06, -9.28, 34.73], [-4.68, -4.7, 34.6], [-1.2, -7.26, 33.26], [-0.83, -0.99, 33.07], [-3.61, -6.52, 32.78], [-0.63, -8.26, 43.07], [-1.4, -3.46, 42.8], [-0.04, -5.8, 42.52], [-0.56, -1.45, 41.22], [-2.2, -5.53, 41.04], [0.9, -7.43, 40.64], [-1.83, -2.72, 39.16], [-1.73, -6.35, 38.73], [-0.37, -8.71, 38.63], [-0.86, -4.38, 37.17], [0.51, -6.74, 37.06], [-3.42, -3.43, 36.65], [-2.13, -5.66, 35.17], [0.97, -7.54, 34.73], [-1.69, -2.98, 34.59], [1.82, -5.56, 33.16], [-3.84, -2.7, 33.01], [-0.65, -4.81, 32.75]], "relaxed_positions_A": [[-0.03, -2.33, 7.33], [-1.96, -3.44, 9.76], [-0.06, -0.03, 9.68], [1.98, -8.1, 11.07], [-3.99, -4.61, 11.02], [-4.02, -2.32, 12.34], [0.01, -2.3, 12.37], [-6.0, -3.47, 14.88], [-2.0, -3.47, 14.88], [-2.0, -1.16, 17.42], [-4.0, -4.62, 17.42], [0.0, -2.31, 18.73], [-4.0, -2.31, 18.73], [-2.0, -3.47, 20.05], [-6.0, -3.47, 20.05], [-4.0, -4.62, 22.59], [-2.0, -1.16, 22.59], [-0.0, -2.32, 25.12], [0.01, -9.25, 25.13], [-3.98, -6.94, 26.43], [-2.01, -3.48, 26.43], [0.03, -4.61, 27.77], [-4.03, -4.65, 27.74], [0.03, -2.32, 30.06], [1.97, -5.79, 7.33], [0.04, -6.91, 9.76], [1.94, -3.5, 9.68], [-0.02, -4.63, 11.07], [-1.98, -8.08, 11.02], [-2.01, -5.79, 12.34], [2.01, -5.77, 12.37], [-4.0, -6.93, 14.88], [0.0, -6.93, 14.88], [0.0, -4.62, 17.42], [-2.0, -8.09, 17.42], [2.0, -5.78, 18.73], [-2.0, -5.78, 18.73], [0.0, -6.93, 20.05], [-4.0, -6.93, 20.05], [-2.0, -8.09, 22.59], [0.0, -4.62, 22.59], [2.0, -5.79, 25.13], [-1.99, -5.78, 25.13], [-1.99, -10.39, 26.43], [-0.02, -6.96, 26.46], [-1.96, -1.17, 27.77], [-2.02, -8.11, 27.75], [2.0, -5.83, 30.17], [2.35, -6.48, 43.06], [-4.43, -5.15, 42.79], [-3.06, -7.49, 42.51], [-3.58, -3.14, 41.21], [0.78, -3.75, 41.02], [-2.13, -9.12, 40.63], [-4.85, -4.42, 39.15], [1.25, -4.57, 38.72], [2.61, -6.93, 38.62], [-3.89, -6.07, 37.15], [-2.52, -8.45, 37.02], [-0.42, -1.69, 36.64], [0.84, -3.87, 35.09], [-2.06, -9.29, 34.72], [-4.68, -4.68, 34.59], [-1.17, -7.3, 33.25], [-0.82, -0.99, 33.07], [-3.59, -6.52, 32.75], [-0.65, -8.22, 43.06], [-1.42, -3.42, 42.79], [-0.06, -5.76, 42.51], [-0.58, -1.41, 41.21], [-2.22, -5.49, 41.02], [0.88, -7.39, 40.63], [-1.85, -2.68, 39.15], [-1.75, -6.31, 38.72], [-0.39, -8.67, 38.62], [-0.89, -4.34, 37.15], [0.49, -6.71, 37.02], [-3.43, -3.41, 36.63], [-2.14, -5.63, 35.1], [0.98, -7.53, 34.72], [-1.7, -2.96, 34.59], [1.79, -5.52, 33.19], [-3.84, -2.69, 32.9], [-0.65, -4.82, 32.73]], "largest_force_eV_per_A": 0.062}, "notes_on_the_results": {"warnings": ["Sr₂NI's bare levels, and so the dipole, are those of its partly filled plane, and may be far from a real surface's. So may the line-up, where the crystals hardly bond.", "TaAs₂ has few states at its Fermi level, which its faces, strain or doping can therefore move, and it's calculated without spin–orbit coupling."]}, "run_times": ["structure search with the learned potential PET-MAD and D3 (84 atoms): 170 s on 16 vCPUs (AMD EPYC).", "r²SCAN+rVV10 potentials and edges of a bulk crystal in our DFT code (4 atoms): 5 s on 16 vCPUs (AMD EPYC).", "HSE06 band edges of a bulk crystal in our DFT code (4 atoms): 7 s on 16 vCPUs (AMD EPYC).", "r²SCAN+rVV10 relaxation of a slab in our DFT code, 3 runs (36 to 84 atoms): 27 to 121 s each on 16 vCPUs (AMD EPYC, Intel Xeon).", "r²SCAN+rVV10 single point of a slab in our DFT code (84 atoms): 291 s on 60 vCPUs (Intel Xeon).", "r²SCAN+rVV10 single point of a slab in our DFT code, 2 runs (36 to 48 atoms): 137 to 154 s each on 16 vCPUs (Intel Xeon)."]}